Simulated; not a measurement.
{"formula": "Ra3As2S8", "space_group": "P-3m1", "property": "orbital make-up of the electronic states", "method": {"name": "r²SCAN+rVV10, with Löwdin's projections of the states", "program": "our DFT code", "known_error": "In our tests on 61 crystals, our DFT code and VASP agreed within 0.05 eV on a centre and 1 point on a share nine times in ten, but another choice of orbitals often changes a share by 10 to 60% of itself, and typically moves a centre by 0.1 eV, or by 0.3 for an early metal's d and 0.7 for a metal's p."}, "notes": ["Our DFT code projects the states on free atoms' orbitals, made orthogonal by Löwdin's method, and our own script averages over energy, so counts and shares are approximate.", "A shell's centre is the mean energy of the middle 80% of its filled states, over all its element's atoms, and its marks are the means around their 10% and 90% points. Its count includes its share of the bonds, so a formally empty shell has one too.", "Energies are from the valence-band top, and states are counted down to −17 eV. A shell may have gaps between its marks, so its centre is a mean and needn't be a level. Weight in a distant band can pull a mark far out, and the centre too.", "The shares of the highest filled and the lowest empty state are means over any states that are degenerate with them. Those within 0.3 eV can differ, since a flatter band nearby can outweigh that state.", "The rest of the states lies in shells that aren't named, such as most elements' outer s, or in no orbital, as between the atoms. Most metals' empty p shells aren't projected on, so their neighbours' counts and shares take in part of that weight.", "The empty d shell of Ra is projected on for the shares, and not for the counts.", "The d shell of Ra is wide enough to take in part of the neighbours' states, so its weight in the filled states can be too high.", "The values leave out spin–orbit coupling.", "The remaining notes are on the crystal's structure and ground state.", "Nearly all the compounds of Ra from which the hull is built are copies of like elements' compounds, so a missing competing phase is likelier than usual.", "The gap in r²SCAN+rVV10 is typically 20 to 30% too narrow, by our tests."], "values": {"filled_shells": {"As 4s": {"electrons_per_atom": 1.4, "centre_eV": -12.99, "lower_mark_eV": -15.4, "upper_mark_eV": -7.9}, "As 4p": {"electrons_per_atom": 2.8, "centre_eV": null, "lower_mark_eV": null, "upper_mark_eV": -3.9}, "S 3p": {"electrons_per_atom": 4.9, "centre_eV": -1.81, "lower_mark_eV": -5.2, "upper_mark_eV": -0.4}}, "shares_within_0.3_eV_of_the_valence_band_top_percent": {"S 3p": 96, "Ra 6d": 2, "the rest": 2}, "shares_within_0.3_eV_of_the_conduction_band_bottom_percent": {"S 3p": 52, "As 4s": 28, "Ra 6d": 5, "As 4p": 1, "the rest": 14}, "shares_of_the_highest_filled_state_percent": {"S 3p": 99, "the rest": 1}, "shares_of_the_lowest_empty_state_percent": {"S 3p": 51, "As 4s": 29, "Ra 6d": 5, "the rest": 13}}, "structure": {"cell": {"a": 6.813, "c": 8.985}, "sites": [["Ra", "1a", 0, 0, 0], ["Ra", "2d", "1/3", "2/3", 0.3715], ["As", "2d", "1/3", "2/3", 0.785], ["S", "2d", "1/3", "2/3", 0.0228], ["S", "6i", 0.1647, 0.8353, 0.69]], "relaxed_in": "r²SCAN+rVV10", "starting_structure": "a guess, made by putting other elements into another crystal's structure, with its cell estimated from like compounds, by learned potentials and a fit to DFT's volumes"}, "ground_state": {"method": "r²SCAN+rVV10", "program": "our DFT code", "energy_above_hull_meV_per_atom": 0, "magnetic_order": "none"}, "notes_on_the_results": {"notes": ["Part of As 4p lies far down, among the s bands, which pull its lower mark down to −12.4 eV, and can pull its centre too, which comes out at −6.86 eV, so neither is given as a value."]}, "run_times": {"this_property": ["Our DFT code, r²SCAN+rVV10 single point with density of states, 2 runs (13 atoms, 75 k-points, 700-point k-mesh for the density of states): 14 to 43 s each on 16 vCPUs.", "Of these, the runs added for the analysis of the shells (methods run: r²SCAN+rVV10) used 3.7 vCPU-minutes.", "Of these, the runs added for the analysis of the band edges (methods run: r²SCAN+rVV10) used 11 vCPU-minutes.", "A calculation may also rest on runs that weren't added for it."]}}